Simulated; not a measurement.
{"material": "Fm-3m Th(110) on P-4m2 InGaSb₂(112) [zincblende (110)]", "family": "metals on semiconductors and insulators", "design": {"substrate": "InGaSb2", "film": "Th", "fit": 1}, "method": "One abrupt interface between two stoichiometric slabs in vacuum, at 0 K, with the film strained to the substrate. Indices are on the axes of each space group's standard setting. Each crystal was relaxed beforehand in r²SCAN+rVV10 in VASP. The learned potential PET-MAD ranked its faces and endings, and with D3 chose the arrangement, and but for magnetic metals and some other magnets set the film's thinning and inner displacements and each slab's far face, which DFT holds as they are. r²SCAN+rVV10 in our DFT code (PAW, 480 eV, dipole correction) relaxed up to 6 Å on each side of the interface, and the same atoms of each slab alone, for up to three pairs of endings. The values are those of the pair with the highest work of separation less the cost of its two cuts, which is the potential's less what the bare slabs gain in DFT. Band edges are those of the unstrained bulk crystals in HSE06, plus any spin–orbit shift from r²SCAN in VASP, lined up by the atoms' potentials in each slab's middle, and followed to the interface along any field there.", "check_against_measurements": {"summary": "The barriers were compared with published measurements on 249 pairs, whatever face was measured and with a pair's two barriers related by its measured gap, and were 0.45 eV off for electrons and 0.53 for holes (root mean square), with the largest misses on wide gaps. Their differences between two substrates under one metal beat predicting none, though for electrons only narrowly without the gaps of over 5 eV, but those between two metals on one substrate didn't: they were 0.44 eV off against 0.38, though 70% of those measured at 0.2 eV or more had the right sign. The works were compared with those of 62 pairs, mostly from liquid drops on ceramics or glass and then raised by 28% (the median by which the solid metals' calculated surface energies exceed their liquids' measured surface tensions), and were 0.76 J/m² too high on average, most of all on nitrides, SiC and diamond, and their differences were worse than predicting none (1.04 against 0.54 J/m²). The dipole is unchecked. Where two metals' barriers were calculated to differ by 0.65 eV or more, the measured difference was typically a third of that, so a ranking of metals is the calculation's, and may not hold in real contacts. The 25 electron barriers that were calculated at 0.6 eV or less, with 1.5 eV or more for holes, were 0.5 eV too low on average. About a fifth of the library was added after this comparison: most of its magnets, ordered alloys and semimetals, every crystal of over 24 atoms, and those with Pr, Nd or a noble gas. Eleven electron barriers with those metals, seven of them Cr's, were then 0.77 eV off, or 0.43 without Cr on BN, which was 2.2 eV too low. Three more were stopped unfinished.", "properties": {"electron barrier": {"bar": "missed, with an error in a change of substrate of 0.63 eV, against a bar of 0.40 and 1.31 for predicting no change", "least_change_taken_as_resolved": "0.65 eV"}, "hole barrier": {"bar": "missed, with an error in a change of substrate of 0.80 eV, against a bar of 0.40 and 1.71 for predicting no change", "least_change_taken_as_resolved": "0.8 eV"}}, "failed": {"a barrier's change between two metals on one substrate": "an error of 0.44 eV, against a bar of 0.40 and 0.38 for predicting no change", "work of separation": "an error in a change of 1.04 J/m², against a bar of 0.45 and 0.54 for predicting no change"}}, "known_limit": "Against measurements of liquid metals on crystals with a gap, this method's works of separation did worse than predicting no change. They are those of ideal, clean faces, and can be many times the measured ones, above all on diamond, SiC and nitrides.", "warnings": ["InGaSb₂ is a small ordered cell, which stands for a crystal whose mixed atoms are usually disordered. Its gap and band edges may differ from a random one's by a few tenths of an eV.", "Nothing tests how far the two crystals would react in time, or whether this interface could be grown. Other faces, endings or oxygen contents can give very different values."], "caution": "Some of these results are doubtful; see the notes after them.", "substrate": {"formula": "InGaSb2", "space_group": "P-4m2", "lattice_lengths_A": [4.445, 4.445, 6.388], "face": "(112)", "cells_in_the_ending": 1, "outer_planes_before_relaxing": "InGaSb₂, InGaSb₂ at 2.3 Å", "on_the_relaxed_bare_face": "each element's outermost atom lies at a depth of 0.0 Å for Sb, 0.8 Å for In and 0.9 Å for Ga", "hse06_gap_eV": 0.11, "r2scan_rvv10_gap_without_spin_orbit_coupling_eV": 0.06, "spin_orbit_coupling_included": true, "bare_ionisation_energy_eV": 4.49, "bare_electron_affinity_eV": 4.38}, "film": {"formula": "Th", "space_group": "Fm-3m", "lattice_lengths_A": [5.022, 5.022, 5.022], "face": "(110)", "cells_in_the_ending": 1, "outer_planes_before_relaxing": "Th, Th at 1.8 Å", "note": "The lattice lengths are the unstrained crystal's, and the bare levels the strained film's.", "bare_work_function_eV": 3.16}, "fit": "3 cells of Th(110) on 1 of InGaSb₂(112), with [1-1-2] along [1-10], in 56.3 Å² and 61 atoms; the film is strained by +3.0% and +2.2% in the plane and +1.6% along its normal", "values": {"electron_barrier_eV": -0.03, "hole_barrier_eV": 0.14, "work_of_separation_J_per_m2": 2.59, "shortest_distance_across_A": 2.9, "interface_dipole_eV": -1.2}, "standard_errors": {"electron_barrier_eV": 0.2, "hole_barrier_eV": 0.2, "interface_dipole_eV": 0.2}, "definitions": {"electron_barrier_eV": "The substrate's conduction edge less the Fermi level.", "hole_barrier_eV": "The Fermi level less the substrate's valence edge.", "work_of_separation_J_per_m2": "The energy to part the interface into two relaxed slabs, with the film still strained.", "shortest_distance_across_A": "The shortest distance between an atom of the substrate and one of the film.", "interface_dipole_eV": "How far joining raises the film's levels against the substrate's, from where a common vacuum level puts them.", "standard_errors": "Rough allowances for tied endings, a field in a slab, charge in r²SCAN's bands or a semimetal's gap on the k-mesh. They aren't statistical, and leave out the method's own error."}, "search": ["the learned potential PET-MAD, with D3's dispersion, relaxed 32 placings, and has a work of separation of 2.22 J/m² for this one", "InGaSb₂ ends, before relaxing and in one cell of its face, in InGaSb₂, InGaSb₂ at 2.3 Å", "InGaSb₂'s indices are on its ordered cell's axes, and its (112) is the (110) face of its parent zincblende"], "other_endings": [], "bonding": "shortest distance across 2.90 Å (Th–Ga, the film's atom first); contacts within 1.17 times their covalent radii and 0.7 Å of both atoms' shortest: Th–Ga 14.2 per nm² at 2.90–3.54 Å, Th–Sb 23.1 per nm² at 3.14–3.38 Å, Th–In 12.4 per nm² at 3.21–3.49 Å", "structure": {"cell_A": [[6.286, 0.0, 0.0], [0.0, 8.962, 0.0], [0.0, 0.0, 46.08]], "symbols": "Sb In Ga Sb Sb In Ga Sb Sb In Ga Sb Sb In Ga Sb Sb In Ga Sb Sb In Ga Sb Sb In Ga Sb Sb In Ga Sb Sb In Ga Sb Sb In Ga Sb Th Th Th Th Th Th Th Th Th Th Th Th Th Th Th Th Th Th Th Th Th", "substrate_atoms": 40, "positions_from_the_learned_potential_A": [[1.5, 8.56, 6.99], [2.68, 1.99, 7.83], [2.7, 6.4, 7.89], [1.28, 4.32, 7.14], [4.77, 6.37, 9.52], [0.08, 8.69, 9.46], [0.04, 4.2, 9.51], [4.76, 2.04, 9.67], [1.57, 4.15, 11.73], [3.14, 6.47, 11.8], [3.14, 1.99, 11.8], [1.57, 8.79, 11.88], [4.71, 1.94, 13.97], [0.0, 4.26, 14.04], [0.0, 8.74, 14.04], [4.71, 6.58, 14.12], [1.57, 8.7, 16.21], [3.14, 2.06, 16.28], [3.14, 6.54, 16.28], [1.57, 4.38, 16.36], [4.71, 6.5, 18.45], [0.0, 8.82, 18.52], [0.0, 4.34, 18.52], [4.71, 2.17, 18.6], [1.57, 4.29, 20.69], [3.14, 6.61, 20.76], [3.14, 2.13, 20.76], [1.57, 8.93, 20.84], [4.62, 2.08, 23.0], [0.06, 4.29, 23.06], [6.22, 8.95, 22.92], [4.85, 6.68, 22.98], [1.46, 8.74, 25.09], [3.2, 2.01, 25.47], [3.13, 6.59, 24.93], [1.64, 4.46, 25.42], [4.45, 6.49, 27.33], [0.97, 0.96, 27.87], [5.93, 4.84, 29.07], [5.41, 2.93, 27.17], [4.52, 8.92, 39.09], [5.57, 2.95, 37.57], [2.43, 2.94, 35.76], [5.56, 2.95, 34.07], [2.64, 2.87, 32.13], [5.73, 2.45, 30.7], [2.61, 3.66, 28.64], [0.33, 5.93, 39.09], [1.38, 8.92, 37.57], [4.52, 8.92, 35.76], [1.37, 8.93, 34.07], [4.52, 8.85, 32.48], [1.25, 8.66, 30.79], [4.11, 0.31, 28.82], [2.43, 2.94, 39.09], [3.47, 5.94, 37.57], [0.33, 5.93, 35.76], [3.47, 5.94, 34.07], [0.47, 5.57, 31.96], [3.67, 6.22, 30.57], [1.31, 6.79, 27.66]], "relaxed_positions_A": [[1.5, 8.56, 6.99], [2.68, 1.99, 7.83], [2.7, 6.4, 7.89], [1.28, 4.32, 7.14], [4.77, 6.37, 9.52], [0.08, 8.69, 9.46], [0.04, 4.2, 9.51], [4.76, 2.04, 9.67], [1.57, 4.15, 11.73], [3.14, 6.47, 11.8], [3.14, 1.99, 11.8], [1.57, 8.79, 11.88], [4.71, 1.94, 13.97], [0.0, 4.26, 14.04], [0.0, 8.74, 14.04], [4.71, 6.58, 14.12], [1.57, 8.7, 16.21], [3.14, 2.06, 16.28], [3.14, 6.54, 16.28], [1.57, 4.38, 16.36], [4.71, 6.5, 18.45], [0.0, 8.82, 18.52], [0.0, 4.34, 18.52], [4.71, 2.17, 18.6], [1.57, 4.29, 20.69], [3.14, 6.61, 20.76], [3.14, 2.13, 20.76], [1.57, 8.93, 20.84], [4.56, 2.1, 23.06], [0.05, 4.26, 23.06], [6.18, 9.01, 22.87], [4.88, 6.71, 22.98], [1.37, 8.83, 25.01], [3.4, 1.9, 25.73], [3.08, 6.78, 24.88], [1.87, 4.45, 25.22], [3.62, 6.99, 27.56], [0.92, 1.0, 27.76], [7.19, 6.02, 30.11], [5.66, 3.54, 27.7], [4.5, 9.52, 39.44], [5.54, 3.55, 37.91], [2.4, 3.54, 36.11], [5.54, 3.55, 34.41], [2.42, 3.52, 32.43], [5.64, 3.53, 30.93], [2.53, 3.92, 28.45], [0.31, 6.53, 39.44], [1.35, 9.52, 37.91], [4.5, 9.51, 36.11], [1.35, 9.52, 34.41], [4.45, 9.5, 32.65], [1.14, 9.19, 30.87], [4.16, 0.84, 28.96], [2.4, 3.54, 39.44], [3.45, 6.53, 37.91], [0.31, 6.53, 36.11], [3.44, 6.53, 34.41], [0.37, 6.54, 32.92], [3.88, 6.61, 30.76], [0.44, 6.58, 27.23]], "largest_force_eV_per_A": 0.074}, "notes_on_the_results": {"warnings": ["r²SCAN inverts InGaSb₂'s bands, at least with spin–orbit coupling, so its shifts are those of its p and s levels at Γ, which were told apart once beforehand. Its edges are less sure for that.", "The Fermi level has reached r²SCAN's own conduction band, whose carriers hold it back, so the barriers are less sure. The edges are read just behind the relaxed atoms.", "A negative barrier's size isn't reliable, since the edges were corrected after the charge had settled, and the k-mesh misses the band's extremum. It means that there is little or no barrier, and that the other is about the gap.", "The joined cell has rearranged, moving an atom of Ga in InGaSb₂ by 3.2 Å and an atom of Th in Th by 1.8 Å, and another search could end elsewhere.", "The crystals have begun to react or mix, and the values include that. These atoms have lost at least half of their shortest bonds to their own crystal, and are bonded to the other: 1 Sb of InGaSb₂ (from Ga to Th) and 1 Ga of InGaSb₂ (from Sb to Th)."]}, "run_times": ["structure search with the learned potential PET-MAD and D3 (61 atoms): 152 s on 16 vCPUs (AMD EPYC).", "r²SCAN+rVV10 potentials and edges of a bulk crystal in our DFT code (4 atoms): 4 s on 16 vCPUs (AMD EPYC).", "HSE06 band edges of a bulk crystal in our DFT code (4 atoms): 6 s on 16 vCPUs (AMD EPYC).", "r²SCAN+rVV10 relaxation of a slab in our DFT code, 2 runs (40 to 61 atoms): 46 to 581 s each on 16 vCPUs (AMD EPYC).", "r²SCAN+rVV10 single point of a slab in our DFT code, 2 runs (40 to 61 atoms): 65 to 193 s each on 16 vCPUs (AMD EPYC).", "r²SCAN+rVV10 relaxation of a slab in our DFT code (21 atoms): 152 s on 16 vCPUs (AMD EPYC).", "r²SCAN+rVV10 single point of a slab in our DFT code (21 atoms): 54 s on 16 vCPUs (AMD EPYC)."]}